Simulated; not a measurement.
{"formula": "RbRaNbS4", "space_group": "P2_1/m", "property": "band gap", "method": {"name": "HSE06, without phonons or spin–orbit coupling, but for the values that name the coupling", "program": "dft", "known_error": "In our tests on 150 semiconductors to which it gave 1 to 4 eV, HSE06 missed the measured gap by 0.3 eV on average, and was up to about 1 eV too narrow in ionic ones."}, "notes": ["HSE06's band edges were sought on its k-mesh, at points where the ground state's bands lie at or near their edges, and where its own levels pointed to a narrower gap. So a place that symmetry doesn't fix is usually taken from those bands, and is only rough.", "The change that spin–orbit coupling makes to the gap is from HSE06 made self-consistent with it.", "Coordinates of k are in the reciprocal axes of the conventional cell.", "The remaining notes are on the crystal's structure and ground state.", "Nearly all the compounds of Ra from which the hull is built are copies of like elements' compounds, so a missing competing phase is likelier than usual."], "values": {"band_gap_eV": 3.23, "gap_type": "indirect", "valence_top_at": "near k = (0.41, 0, 0.21)", "conduction_bottom_at": "Γ", "least_direct_gap_eV": 3.27, "least_direct_gap_at": "Γ", "band_gap_with_spin_orbit_eV": 3.23, "least_direct_gap_with_spin_orbit_eV": 3.27}, "structure": {"cell": {"a": 7.173, "b": 6.984, "c": 9.264, "beta": 108.41}, "sites": [["Rb", "2e", 0.1905, 0.25, 0.422], ["Ra", "2e", 0.276, 0.25, 0.9572], ["Nb", "2e", 0.6929, 0.25, 0.7865], ["S", "2e", 0.8591, 0.25, 0.0429], ["S", "2e", 0.9046, 0.25, 0.6487], ["S", "4f", 0.5099, 0.0071, 0.2638]], "relaxed_in": "r²SCAN+rVV10", "starting_structure": "a guess, made by putting other elements into another crystal's structure, with its cell estimated from like compounds, by learned potentials and a fit to DFT's volumes"}, "ground_state": {"method": "r²SCAN+rVV10", "program": "dft", "energy_above_hull_meV_per_atom": 0, "band_gap_eV": 2.61, "band_gap_with_spin_orbit_eV": 2.61, "magnetic_order": "none"}, "run_times": {"this_property": ["HSE06 single point with band energies (14 atoms, 24 k-points, bands at 6 k-points): 32 s on 32 vCPUs (Intel Xeon).", "HSE06 single point with band energies (14 atoms, 12 k-points, bands at 1 k-point): 18 s on 16 vCPUs (Intel Xeon).", "HSE06+SOC single point with band energies (14 atoms, 12 k-points, bands at 1 k-point): 7.9 min on 32 vCPUs (Intel Xeon).", "Together these used 4.6 vCPU-hours."]}}